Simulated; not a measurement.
{"formula": "RaSr2OsO6(O2)", "space_group": "P2/m", "property": "effective masses", "method": {"name": "r²SCAN without spin–orbit coupling or phonons, as the bare bands' conductivity masses, averaged over each edge's carriers at 300 K", "program": "The DFT code and BoltzTraP2 26.3.1"}, "notes": ["A carrier's mass is the harmonic mean over directions.", "The distance to the next band is the least at one k-point, among the states within 0.1 eV of the edge.", "Spin–orbit coupling on its heavy atoms can change the masses markedly.", "Coordinates of k are in the reciprocal axes of the conventional cell.", "The remaining notes are on the crystal's structure and ground state.", "Nearly all the compounds of Ra from which the hull is built are copies of like elements' compounds, so a missing competing phase is likelier than usual."], "caution": "Some of these results are doubtful; see the notes after them.", "values": {"electron_mass_mₑ": 1.3, "electron_masses_by_direction_mₑ": {"at 3° from a": 0.69, "at 3° from the normal to the ab plane": 2.3, "along b": 2.3}, "electron_density_of_states_mass_mₑ": 1.5, "effective_density_of_conduction_states_at_300_K_per_cm3": 4.8e+19, "conduction_bottom_at": "Γ", "distance_to_the_next_conduction_band_eV": 0.3, "hole_mass_mₑ": 4.8, "hole_masses_by_direction_mₑ": {"at 18° from a": 3.9, "along b": 4.8, "at 18° from the normal to the ab plane": 6.2}, "hole_density_of_states_mass_mₑ": 7.9, "effective_density_of_valence_states_at_300_K_per_cm3": 5.6e+20, "valence_top_at": "zone-boundary point k = (0.5, 0.5, −0.5)", "distance_to_the_next_valence_band_eV": 0.05}, "structure": {"cell": {"a": 4.46, "b": 5.478, "c": 7.281, "beta": 107.49}, "sites": [["Ra", "1a", 0, 0, 0], ["Sr", "2n", 0.3271, 0.5, 0.7067], ["Os", "1g", 0.5, 0, 0.5], ["O", "2m", 0.3874, 0, 0.7283], ["O", "2n", 0.1677, 0.5, 0.0065], ["O", "4o", 0.2111, 0.2413, 0.394]], "relaxed_in": "r²SCAN", "starting_structure": "a guess, made by putting other elements into another crystal's structure, with its cell estimated from like compounds, by learned potentials and a fit to DFT's volumes"}, "ground_state": {"method": "r²SCAN", "program": "dft", "energy_above_hull_meV_per_atom": 3, "magnetic_order": "none"}, "notes_on_the_results": {"notes": ["HSE06 puts the valence top at zone-boundary point k = (0, 0.5, 0), so the holes' masses may differ from these.", "The gap of these bands, 0.44 eV, is well under HSE06's with spin–orbit coupling, 1.10, but HSE06 can overstate the gaps of such compounds, so either may be the nearer.", "The remaining notes are on the crystal's structure and ground state.", "In r²SCAN, a gap as narrow as this crystal's is often half the real one, or less."], "on_the_method": {"known_error": "We have no test on bands as narrow as its holes', whose masses depend strongly on the functional, and whose real carriers often hop as small polarons."}}, "run_times": {"this_property": ["r²SCAN single point with band energies, 5 runs (12 atoms, 144 k-points): from 17 s (bands at 98 k-points) to 21 s (bands at 261 k-points) on 16 vCPUs (Intel Xeon), summing to 93 s.", "BoltzTraP2, band interpolation and Boltzmann transport (12 atoms, 4 bands, 610 irreducible k-points): 10 s on 4 vCPUs (AMD EPYC).", "Together these used 25 vCPU-minutes."]}}